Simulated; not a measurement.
{"material": "P4/mmm Ba₂Nb₅O₉(001) on I4/mmm Ba₄Sb₂O(001)", "family": "metals on semiconductors and insulators", "design": {"substrate": "Ba4Sb2O", "film": "Ba2Nb5O9", "fit": 1}, "method": "One abrupt interface between two stoichiometric slabs in vacuum, at 0 K, with the film strained to the substrate. Indices are on the axes of each space group's standard setting. Each crystal was relaxed beforehand in r²SCAN+rVV10 in VASP. The learned potential PET-MAD ranked its faces and endings, and with D3 chose the arrangement, and but for magnetic metals and some other magnets set the film's thinning and inner displacements and each slab's far face, which DFT holds as they are. r²SCAN+rVV10 in our DFT code (PAW, 480 eV, dipole correction) relaxed up to 6 Å on each side of the interface, and the same atoms of each slab alone, for up to three pairs of endings. The values are those of the pair with the highest work of separation less the cost of its two cuts, which is the potential's less what the bare slabs gain in DFT. Band edges are those of the unstrained bulk crystals in HSE06, plus any spin–orbit shift from r²SCAN in VASP, lined up by the atoms' potentials in each slab's middle, and followed to the interface along any field there.", "check_against_measurements": {"summary": "The barriers were compared with published measurements on 249 pairs, whatever face was measured and with a pair's two barriers related by its measured gap, and were 0.45 eV off for electrons and 0.53 for holes (root mean square), with the largest misses on wide gaps. Their differences between two substrates under one metal beat predicting none, though for electrons only narrowly without the gaps of over 5 eV, but those between two metals on one substrate didn't: they were 0.44 eV off against 0.38, though 70% of those measured at 0.2 eV or more had the right sign. The works were compared with those of 62 pairs, mostly from liquid drops on ceramics or glass and then raised by 28% (the median by which the solid metals' calculated surface energies exceed their liquids' measured surface tensions), and were 0.76 J/m² too high on average, most of all on nitrides, SiC and diamond, and their differences were worse than predicting none (1.04 against 0.54 J/m²). The dipole is unchecked. Where two metals' barriers were calculated to differ by 0.65 eV or more, the measured difference was typically a third of that, so a ranking of metals is the calculation's, and may not hold in real contacts. The 25 electron barriers that were calculated at 0.6 eV or less, with 1.5 eV or more for holes, were 0.5 eV too low on average. About a fifth of the library was added after this comparison: most of its magnets, ordered alloys and semimetals, every crystal of over 24 atoms, and those with Pr, Nd or a noble gas. Eleven electron barriers with those metals, seven of them Cr's, were then 0.77 eV off, or 0.43 without Cr on BN, which was 2.2 eV too low. Three more were stopped unfinished.", "properties": {"electron barrier": {"bar": "missed, with an error in a change of substrate of 0.63 eV, against a bar of 0.40 and 1.31 for predicting no change", "least_change_taken_as_resolved": "0.65 eV"}, "hole barrier": {"bar": "missed, with an error in a change of substrate of 0.80 eV, against a bar of 0.40 and 1.71 for predicting no change", "least_change_taken_as_resolved": "0.8 eV"}}, "failed": {"a barrier's change between two metals on one substrate": "an error of 0.44 eV, against a bar of 0.40 and 0.38 for predicting no change", "work of separation": "an error in a change of 1.04 J/m², against a bar of 0.45 and 0.54 for predicting no change"}}, "known_limit": "Against measurements of liquid metals on crystals with a gap, this method's works of separation did worse than predicting no change. They are those of ideal, clean faces, and can be many times the measured ones, above all on diamond, SiC and nitrides. Our DFT code often warns that a k-mesh, which is shifted off Γ, lacks the crystal's symmetry. For 107 bulk crystals with that warning, the HSE06 gaps were within 0.1 eV of VASP's. Its effect on the slabs is untested.", "warnings": ["Nothing tests how far the two crystals would react in time, or whether this interface could be grown. Other faces, endings or oxygen contents can give very different values."], "caution": "Some of these results are doubtful; see the notes after them.", "substrate": {"formula": "Ba4Sb2O", "space_group": "I4/mmm", "lattice_lengths_A": [5.251, 5.251, 18.231], "face": "(001)", "cells_in_the_ending": 1, "outer_planes_before_relaxing": "Ba, Sb at 0.6 Å", "on_the_relaxed_bare_face": "each element's outermost atom lies at a depth of 0.0 Å for Ba, 0.5 Å for Sb and 2.6 Å for O", "hse06_gap_eV": 0.96, "r2scan_rvv10_gap_without_spin_orbit_coupling_eV": 0.91, "spin_orbit_coupling_included": true, "bare_ionisation_energy_eV": 3.45, "bare_electron_affinity_eV": 2.49}, "film": {"formula": "Ba2Nb5O9", "space_group": "P4/mmm", "lattice_lengths_A": [4.168, 4.168, 12.203], "face": "(001)", "cells_in_the_ending": 1, "outer_planes_before_relaxing": "NbO₂, Nb₂O at 2.1 Å", "on_the_relaxed_bare_face": "each element's outermost atom lies at a depth of 0.0 Å for O, 0.1 Å for Nb and 6.1 Å for Ba", "note": "The lattice lengths are the unstrained crystal's, and the bare levels the strained film's.", "bare_work_function_eV": 3.06}, "fit": "8 cells of Ba₂Nb₅O₉(001) on 5 of Ba₄Sb₂O(001), with [1-10] along [2-10], in 137.9 Å² and 233 atoms; the film is strained by −0.4% and −0.4% in the plane and +0.4% along its normal", "values": {"electron_barrier_eV": 1.28, "hole_barrier_eV": -0.32, "work_of_separation_J_per_m2": 0.91, "shortest_distance_across_A": 2.69, "interface_dipole_eV": -0.7}, "standard_errors": {"electron_barrier_eV": 0.32, "hole_barrier_eV": 0.32, "interface_dipole_eV": 0.32}, "definitions": {"electron_barrier_eV": "The substrate's conduction edge less the Fermi level.", "hole_barrier_eV": "The Fermi level less the substrate's valence edge.", "work_of_separation_J_per_m2": "The energy to part the interface into two relaxed slabs, with the film still strained.", "shortest_distance_across_A": "The shortest distance between an atom of the substrate and one of the film.", "interface_dipole_eV": "How far joining raises the film's levels against the substrate's, from where a common vacuum level puts them.", "standard_errors": "Rough allowances for tied endings, a field in a slab, charge in r²SCAN's bands or a semimetal's gap on the k-mesh. They aren't statistical, and leave out the method's own error."}, "search": ["the learned potential PET-MAD, with D3's dispersion, relaxed 32 placings of 2 pairs of endings, and has a work of separation of 0.89 J/m² for this one", "Ba₄Sb₂O ends, before relaxing and in one cell of its face, in Ba, Sb at 0.6 Å", "Ba₂Nb₅O₉ ends, before relaxing and in one cell of its face, in NbO₂, Nb₂O at 2.1 Å"], "other_endings": ["in the same DFT with Ba₂Nb₅O₉ ending in BaO, NbO₂ at 2.1 Å, which ranks 0.44 J/m² behind: electron barrier −0.54 eV, hole barrier 1.50 eV, dipole +0.07 eV and work of separation 0.47 J/m², with a bare work function of 2.03 eV for Ba₂Nb₅O₉ and O–Ba nearest across (its joined cell's furthest atom, of Ba, moved 0.42 Å; less sure, for charge in r²SCAN's own bands and a negative barrier)"], "bonding": "shortest distance across 2.69 Å (O–Ba, the film's atom first); contacts within 1.17 times their covalent radii and 0.7 Å of both atoms' shortest: O–Ba 14.5 per nm² at 2.69–3.08 Å, Nb–Sb 2.9 per nm² at 3.05 Å, Nb–Ba 2.9 per nm² at 3.31 Å", "structure": {"cell_A": [[5.251, 10.503, 0.0], [-10.503, 5.251, 0.0], [0.0, 0.0, 50.4]], "symbols": "Ba Sb Ba Ba O Sb Ba Ba Sb Ba Ba O Sb Ba Ba Sb Ba Ba O Sb Ba Ba Sb Ba Ba O Sb Ba Ba Sb Ba Ba O Sb Ba Ba Sb Ba Ba O Sb Ba Ba Sb Ba Ba O Sb Ba Ba Sb Ba Ba O Sb Ba Ba Sb Ba Ba O Sb Ba Ba Sb Ba Ba O Sb Ba Ba Sb Ba Ba O Sb Ba Ba Sb Ba Ba O Sb Ba Ba Sb Ba Ba O Sb Ba Ba Sb Ba Ba O Sb Ba Ba Sb Ba Ba O Sb Ba Ba O Nb O O O Ba O O Nb Nb Nb O Nb O O Ba O Nb O O O Ba O O Nb Nb Nb O Nb O O Ba O Nb O O O Ba O O Nb Nb Nb O Nb O O Ba O Nb O O O Ba O O Nb Nb Nb O Nb O O Ba O Nb O O O Ba O O Nb Nb Nb O Nb O O Ba O Nb O O O Ba O O Nb Nb Nb O Nb O O Ba O Nb O O O Ba O O Nb Nb Nb O Nb O O Ba O Nb O O O Ba O O Nb Nb Nb O Nb O O", "substrate_atoms": 105, "positions_from_the_learned_potential_A": [[-0.0, 10.51, 6.59], [-2.62, 7.88, 7.16], [-2.63, 5.25, 9.57], [-5.25, 7.88, 9.58], [-5.25, 5.25, 9.23], [-2.63, 7.88, 12.21], [-5.25, 5.25, 12.81], [-2.63, 7.88, 15.71], [-0.0, 10.5, 16.31], [-5.25, 7.88, 18.82], [-2.63, 5.25, 18.82], [-2.63, 7.88, 18.82], [-5.25, 5.25, 21.33], [-2.63, 7.88, 21.93], [-0.0, 10.5, 24.83], [-2.63, 7.88, 25.43], [-2.7, 5.26, 27.88], [-5.24, 7.95, 27.88], [-5.26, 5.3, 27.57], [-2.62, 7.87, 30.34], [-5.82, 6.01, 31.31], [-5.25, 5.25, 6.59], [-2.62, 13.13, 7.16], [-2.63, 10.5, 9.57], [-5.25, 13.13, 9.58], [-5.25, 10.5, 9.23], [-2.63, 13.13, 12.21], [-5.25, 10.5, 12.81], [-2.63, 13.13, 15.71], [-5.25, 5.25, 16.31], [-5.25, 13.13, 18.82], [-2.63, 10.5, 18.82], [-2.63, 13.13, 18.82], [-5.25, 10.5, 21.33], [-2.63, 13.13, 21.93], [-5.25, 5.25, 24.83], [-2.63, 13.13, 25.43], [-2.55, 10.49, 27.89], [-5.18, 13.15, 27.83], [-5.2, 10.52, 27.57], [-2.46, 13.61, 30.51], [-4.49, 11.06, 31.31], [-5.25, 10.51, 6.59], [-7.88, 7.88, 7.16], [-7.88, 5.25, 9.57], [0.0, 2.63, 9.58], [-10.5, 5.25, 9.23], [-7.88, 7.88, 12.21], [-10.5, 5.25, 12.81], [-7.88, 7.88, 15.71], [-5.25, 10.5, 16.31], [-0.0, 2.63, 18.82], [-7.88, 5.25, 18.82], [-7.88, 7.88, 18.82], [-10.5, 5.25, 21.33], [-7.88, 7.88, 21.93], [-5.25, 10.5, 24.83], [-7.88, 7.88, 25.43], [-7.91, 5.32, 27.82], [-0.07, 2.6, 27.83], [-10.5, 5.25, 27.41], [-8.37, 8.04, 30.51], [-5.25, 15.75, 31.54], [-0.0, 0.0, 6.59], [2.63, 7.88, 7.16], [2.62, 5.25, 9.57], [0.0, 7.88, 9.58], [0.01, 5.25, 9.23], [2.63, 7.88, 12.21], [0.0, 5.25, 12.81], [2.63, 7.88, 15.71], [5.25, 10.5, 16.31], [0.0, 7.88, 18.82], [2.63, 5.25, 18.82], [2.63, 7.88, 18.82], [0.0, 5.25, 21.33], [2.63, 7.88, 21.93], [5.25, 10.5, 24.83], [2.63, 7.88, 25.43], [-7.88, 10.5, 28.03], [-0.01, 7.8, 27.89], [-0.04, 5.24, 27.56], [3.11, 7.7, 30.51], [-0.77, 4.67, 31.33], [-0.0, 5.25, 6.59], [-2.62, 2.63, 7.16], [2.62, 10.5, 9.57], [-5.25, 2.63, 9.58], [0.01, 10.5, 9.23], [-2.63, 2.63, 12.21], [0.0, 10.5, 12.81], [-2.63, 2.63, 15.71], [-0.0, 5.25, 16.31], [-5.25, 2.63, 18.82], [2.63, 10.5, 18.82], [-2.63, 2.63, 18.82], [0.0, 10.5, 21.33], [-2.63, 2.63, 21.93], [-0.0, 5.25, 24.83], [-2.63, 2.63, 25.43], [2.65, 10.43, 27.82], [-5.25, 2.63, 28.04], [0.02, 10.45, 27.57], [-2.79, 2.12, 30.51], [0.57, 9.74, 31.31], [-7.86, 10.5, 43.69], [-5.25, 9.18, 43.81], [-5.25, 9.18, 41.83], [-5.9, 11.15, 41.84], [-7.22, 8.53, 41.84], [-5.25, 9.18, 39.85], [-7.87, 10.5, 39.7], [-5.9, 11.16, 37.81], [-7.22, 8.52, 37.84], [-5.25, 9.19, 37.71], [-5.92, 11.17, 35.64], [-7.24, 8.51, 35.7], [-7.87, 10.5, 35.77], [-5.24, 9.09, 33.78], [-5.91, 11.11, 33.57], [-7.15, 8.47, 33.64], [-10.49, 5.25, 43.69], [-2.63, 14.43, 43.81], [-2.62, 14.43, 41.83], [-8.53, 5.9, 41.84], [-4.59, 13.78, 41.84], [-2.62, 14.43, 39.85], [-5.24, 15.75, 39.7], [-8.55, 5.89, 37.75], [-4.6, 13.8, 37.75], [-7.88, 3.94, 37.67], [-8.52, 5.88, 35.57], [-4.6, 13.77, 35.57], [-5.25, 15.75, 35.64], [-2.59, 14.33, 33.53], [-8.51, 5.86, 33.47], [-4.64, 13.76, 33.48], [-6.55, 6.56, 43.69], [-3.94, 5.24, 43.81], [-3.93, 5.24, 41.83], [-4.59, 7.21, 41.84], [-5.9, 4.59, 41.84], [-3.94, 5.24, 39.85], [-6.56, 6.56, 39.7], [-4.6, 7.21, 37.85], [-5.91, 4.59, 37.81], [-3.94, 5.24, 37.71], [-4.58, 7.2, 35.72], [-5.92, 4.57, 35.64], [-6.56, 6.54, 35.76], [-3.84, 5.25, 33.78], [-4.6, 7.17, 33.62], [-5.86, 4.58, 33.57], [-2.61, 7.87, 43.69], [0.0, 6.55, 43.81], [0.01, 6.56, 41.83], [-0.65, 8.52, 41.84], [-1.97, 5.9, 41.84], [0.0, 6.55, 39.85], [-2.62, 7.87, 39.7], [-0.64, 8.53, 37.85], [-1.96, 5.89, 37.85], [0.02, 6.55, 37.71], [-0.65, 8.53, 35.72], [-1.95, 5.9, 35.72], [-2.62, 7.87, 35.83], [0.01, 6.66, 33.78], [-0.64, 8.58, 33.62], [-1.91, 5.9, 33.62], [-3.93, 11.81, 43.69], [-1.31, 10.49, 43.81], [-1.31, 10.5, 41.83], [-1.96, 12.46, 41.84], [-3.28, 9.84, 41.84], [-1.31, 10.49, 39.85], [-3.93, 11.81, 39.7], [-1.97, 12.47, 37.84], [-3.28, 9.85, 37.85], [-1.3, 10.51, 37.71], [-1.98, 12.49, 35.7], [-3.28, 9.84, 35.72], [-3.95, 11.81, 35.76], [-1.4, 10.5, 33.78], [-2.02, 12.4, 33.64], [-3.33, 9.85, 33.62], [-5.24, 2.62, 43.69], [2.63, 11.8, 43.81], [2.63, 11.81, 41.83], [-3.28, 3.27, 41.84], [0.66, 11.15, 41.84], [2.63, 11.81, 39.85], [0.01, 13.12, 39.7], [-3.27, 3.27, 37.84], [0.67, 11.15, 37.81], [2.64, 11.8, 37.67], [-3.25, 3.24, 35.7], [0.69, 11.17, 35.64], [0.01, 13.12, 35.77], [-2.65, 1.42, 33.53], [-3.22, 3.35, 33.64], [0.62, 11.16, 33.57], [-1.3, 3.94, 43.69], [-9.19, 7.86, 43.81], [-9.18, 7.87, 41.83], [0.66, 4.59, 41.84], [-0.65, 1.96, 41.84], [-9.19, 7.87, 39.85], [-1.3, 3.93, 39.7], [0.66, 4.58, 37.81], [-0.64, 1.94, 37.75], [-9.19, 7.86, 37.67], [0.69, 4.55, 35.64], [-0.62, 1.97, 35.57], [-1.29, 3.93, 35.76], [-9.07, 7.9, 33.53], [0.67, 4.63, 33.57], [-0.6, 1.98, 33.47], [1.33, 9.19, 43.69], [-6.56, 13.11, 43.81], [-6.56, 13.12, 41.83], [3.29, 9.84, 41.84], [1.97, 7.21, 41.84], [-6.56, 13.12, 39.85], [1.32, 9.18, 39.7], [3.31, 9.85, 37.76], [1.98, 7.22, 37.84], [-6.55, 13.13, 37.67], [3.28, 9.86, 35.57], [2.01, 7.24, 35.7], [1.32, 9.2, 35.76], [3.83, 7.84, 33.53], [3.27, 9.89, 33.47], [1.91, 7.27, 33.64]], "relaxed_positions_A": [[-0.0, 10.51, 6.59], [-2.62, 7.88, 7.16], [-2.63, 5.25, 9.57], [-5.25, 7.88, 9.58], [-5.25, 5.25, 9.23], [-2.63, 7.88, 12.21], [-5.25, 5.25, 12.81], [-2.63, 7.88, 15.71], [0.0, 10.5, 16.31], [-5.25, 7.88, 18.82], [-2.63, 5.25, 18.82], [-2.63, 7.88, 18.82], [-5.25, 5.25, 21.33], [-2.63, 7.88, 21.93], [0.0, 10.5, 24.83], [-2.63, 7.88, 25.43], [-2.69, 5.28, 27.87], [-5.22, 7.95, 27.87], [-5.23, 5.29, 27.46], [-2.63, 7.87, 30.46], [-6.13, 6.39, 31.62], [-5.25, 5.25, 6.59], [-2.62, 13.13, 7.16], [-2.63, 10.5, 9.57], [-5.25, 13.13, 9.58], [-5.25, 10.5, 9.23], [-2.63, 13.13, 12.21], [-5.25, 10.5, 12.81], [-2.63, 13.13, 15.71], [-5.25, 5.25, 16.31], [-5.25, 13.13, 18.82], [-2.63, 10.5, 18.82], [-2.63, 13.13, 18.82], [-5.25, 10.5, 21.33], [-2.63, 13.13, 21.93], [-5.25, 5.25, 24.83], [-2.63, 13.13, 25.43], [-2.56, 10.47, 27.87], [-5.15, 13.14, 27.77], [-5.21, 10.48, 27.46], [-2.35, 13.94, 30.57], [-4.11, 11.39, 31.62], [-5.25, 10.51, 6.59], [-7.88, 7.88, 7.16], [-7.88, 5.25, 9.57], [0.0, 2.63, 9.58], [-10.5, 5.25, 9.23], [-7.88, 7.88, 12.21], [-10.5, 5.25, 12.81], [-7.88, 7.88, 15.71], [-5.25, 10.5, 16.31], [0.0, 2.63, 18.82], [-7.88, 5.25, 18.82], [-7.88, 7.88, 18.82], [-10.5, 5.25, 21.33], [-7.88, 7.88, 21.93], [-5.25, 10.5, 24.83], [-7.88, 7.88, 25.43], [-7.89, 5.35, 27.77], [-0.1, 2.61, 27.77], [-10.5, 5.25, 27.39], [-8.69, 8.14, 30.57], [-5.25, 15.75, 31.57], [-0.0, 0.0, 6.59], [2.63, 7.88, 7.16], [2.62, 5.25, 9.57], [0.0, 7.88, 9.58], [0.01, 5.25, 9.23], [2.63, 7.88, 12.21], [0.0, 5.25, 12.81], [2.63, 7.88, 15.71], [5.25, 10.5, 16.31], [0.0, 7.88, 18.82], [2.63, 5.25, 18.82], [2.63, 7.88, 18.82], [0.0, 5.25, 21.33], [2.63, 7.88, 21.93], [5.25, 10.5, 24.83], [2.63, 7.88, 25.43], [-7.88, 10.5, 28.04], [-0.03, 7.81, 27.87], [-0.04, 5.27, 27.46], [3.44, 7.6, 30.57], [-1.13, 4.36, 31.62], [-0.0, 5.25, 6.59], [-2.62, 2.63, 7.16], [2.62, 10.5, 9.57], [-5.25, 2.63, 9.58], [0.01, 10.5, 9.23], [-2.63, 2.63, 12.21], [0.0, 10.5, 12.81], [-2.63, 2.63, 15.71], [0.0, 5.25, 16.31], [-5.25, 2.63, 18.82], [2.63, 10.5, 18.82], [-2.63, 2.63, 18.82], [0.0, 10.5, 21.33], [-2.63, 2.63, 21.93], [0.0, 5.25, 24.83], [-2.63, 2.63, 25.43], [2.64, 10.4, 27.77], [-5.25, 2.63, 28.04], [-0.02, 10.46, 27.46], [-2.89, 1.81, 30.57], [0.89, 9.36, 31.62], [-7.87, 10.5, 43.71], [-5.25, 9.18, 43.83], [-5.25, 9.19, 41.85], [-5.9, 11.15, 41.87], [-7.22, 8.53, 41.87], [-5.25, 9.18, 39.87], [-7.87, 10.5, 39.73], [-5.91, 11.17, 37.84], [-7.23, 8.52, 37.85], [-5.26, 9.19, 37.73], [-5.92, 11.16, 35.71], [-7.22, 8.52, 35.72], [-7.87, 10.5, 35.74], [-5.24, 9.15, 33.79], [-5.88, 11.13, 33.63], [-7.15, 8.47, 33.64], [-10.49, 5.25, 43.71], [-2.63, 14.43, 43.83], [-2.62, 14.44, 41.85], [-8.53, 5.9, 41.87], [-4.59, 13.78, 41.87], [-2.63, 14.44, 39.87], [-5.25, 15.75, 39.73], [-8.54, 5.9, 37.79], [-4.6, 13.8, 37.79], [-7.89, 3.94, 37.69], [-8.53, 5.89, 35.63], [-4.6, 13.78, 35.63], [-5.25, 15.75, 35.64], [-2.58, 14.35, 33.59], [-8.49, 5.88, 33.52], [-4.61, 13.74, 33.52], [-6.55, 6.57, 43.71], [-3.94, 5.24, 43.83], [-3.93, 5.25, 41.85], [-4.59, 7.22, 41.87], [-5.91, 4.59, 41.87], [-3.94, 5.25, 39.87], [-6.56, 6.56, 39.73], [-4.6, 7.21, 37.88], [-5.92, 4.59, 37.84], [-3.94, 5.24, 37.73], [-4.59, 7.21, 35.76], [-5.91, 4.58, 35.71], [-6.57, 6.55, 35.75], [-3.9, 5.26, 33.79], [-4.61, 7.19, 33.7], [-5.88, 4.61, 33.63], [-2.61, 7.88, 43.71], [-0.0, 6.55, 43.83], [0.0, 6.56, 41.85], [-0.65, 8.53, 41.87], [-1.97, 5.91, 41.87], [0.0, 6.56, 39.87], [-2.62, 7.87, 39.73], [-0.64, 8.53, 37.88], [-1.96, 5.9, 37.88], [0.01, 6.56, 37.73], [-0.65, 8.53, 35.76], [-1.96, 5.91, 35.76], [-2.62, 7.87, 35.8], [-0.01, 6.6, 33.79], [-0.64, 8.55, 33.7], [-1.94, 5.89, 33.7], [-3.93, 11.82, 43.71], [-1.31, 10.49, 43.83], [-1.31, 10.5, 41.85], [-1.97, 12.47, 41.87], [-3.28, 9.84, 41.87], [-1.31, 10.5, 39.87], [-3.93, 11.81, 39.73], [-1.98, 12.48, 37.85], [-3.28, 9.85, 37.88], [-1.31, 10.51, 37.73], [-1.98, 12.47, 35.72], [-3.29, 9.84, 35.76], [-3.95, 11.82, 35.75], [-1.35, 10.49, 33.79], [-2.02, 12.4, 33.64], [-3.3, 9.86, 33.7], [-5.24, 2.63, 43.71], [2.62, 11.81, 43.83], [2.63, 11.81, 41.85], [-3.28, 3.28, 41.87], [0.66, 11.16, 41.87], [2.63, 11.81, 39.87], [0.01, 13.13, 39.73], [-3.27, 3.27, 37.85], [0.67, 11.16, 37.84], [2.64, 11.8, 37.69], [-3.27, 3.27, 35.72], [0.67, 11.17, 35.71], [0.0, 13.12, 35.74], [-2.66, 1.39, 33.59], [-3.22, 3.35, 33.64], [0.64, 11.13, 33.63], [-1.3, 3.94, 43.71], [-9.19, 7.87, 43.83], [-9.19, 7.87, 41.85], [0.66, 4.59, 41.87], [-0.65, 1.97, 41.87], [-9.19, 7.87, 39.87], [-1.31, 3.94, 39.73], [0.66, 4.58, 37.84], [-0.65, 1.95, 37.79], [-9.19, 7.86, 37.7], [0.67, 4.59, 35.71], [-0.64, 1.97, 35.63], [-1.3, 3.93, 35.75], [-9.1, 7.91, 33.59], [0.64, 4.61, 33.63], [-0.63, 2.0, 33.52], [1.32, 9.19, 43.71], [-6.57, 13.12, 43.83], [-6.56, 13.13, 41.85], [3.29, 9.84, 41.87], [1.97, 7.22, 41.87], [-6.56, 13.12, 39.87], [1.32, 9.19, 39.73], [3.3, 9.85, 37.79], [1.98, 7.23, 37.85], [-6.55, 13.14, 37.7], [3.28, 9.85, 35.63], [1.97, 7.23, 35.72], [1.32, 9.2, 35.75], [3.86, 7.83, 33.59], [3.25, 9.86, 33.52], [1.9, 7.28, 33.64]], "largest_force_eV_per_A": 0.051}, "notes_on_the_results": {"warnings": ["The Fermi level has reached r²SCAN's own valence band, whose carriers hold it back, so the barriers are less sure. The edges are read just behind the relaxed atoms.", "A negative barrier's size isn't reliable, since the edges were corrected after the charge had settled, and the k-mesh misses the band's extremum. It means that there is little or no barrier, and that the other is about the gap.", "The joined cell has rearranged, moving an atom of Ba in Ba₄Sb₂O by 1.6 Å, and another search could end elsewhere.", "The crystals have begun to react or mix, and the values include that. These atoms have lost at least half of their shortest bonds to their own crystal, and are bonded to the other: 5 Ba of Ba₄Sb₂O (from O to O)."]}, "run_times": ["structure search with the learned potential PET-MAD and D3 (233 atoms): 466 s on 16 vCPUs (AMD EPYC).", "r²SCAN+rVV10 potentials and edges of a bulk crystal in our DFT code (7 atoms): 7 s on 16 vCPUs (AMD EPYC).", "HSE06 band edges of a bulk crystal in our DFT code (7 atoms): 7 s on 16 vCPUs (AMD EPYC).", "r²SCAN+rVV10 relaxation of a slab in our DFT code, 5 runs (128 to 233 atoms): 1,340 to 15,299 s each on 16 vCPUs (Intel Xeon).", "r²SCAN+rVV10 single point of a slab in our DFT code (233 atoms): 8,622 s on 60 vCPUs (Intel Xeon).", "r²SCAN+rVV10 relaxation of a slab in our DFT code, 2 runs (105 to 233 atoms): 164 to 1,627 s each on 16 vCPUs (AMD EPYC, Intel Xeon).", "r²SCAN+rVV10 single point of a slab in our DFT code (105 atoms): 587 s on 16 vCPUs (Intel Xeon).", "r²SCAN+rVV10 single point of a slab in our DFT code, 2 runs (128 atoms): 1,330 to 1,423 s each on 16 vCPUs (Intel Xeon).", "r²SCAN+rVV10 single point of a slab in our DFT code (233 atoms): 948 s on 60 vCPUs (Intel Xeon)."]}